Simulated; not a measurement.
{"material": "P4/mmm FePd(001) on Amm2 BaTiO₃(010)", "family": "metals on semiconductors and insulators", "design": {"substrate": "BaTiO3 Amm2", "film": "FePd", "fit": 1}, "method": "One abrupt interface between two stoichiometric slabs in vacuum, at 0 K, with the film strained to the substrate. Indices are on the axes of each space group's standard setting. Each crystal was relaxed beforehand in r²SCAN+rVV10 in VASP. The learned potential PET-MAD ranked its faces and endings, and with D3 chose the arrangement, and but for magnetic metals and some other magnets set the film's thinning and inner displacements and each slab's far face, which DFT holds as they are. r²SCAN+rVV10 in our DFT code (PAW, 480 eV, dipole correction) relaxed up to 6 Å on each side of the interface, and the same atoms of each slab alone, for up to three pairs of endings. The values are those of the pair with the highest work of separation less the cost of its two cuts, which is the potential's less what the bare slabs gain in DFT. Band edges are those of the unstrained bulk crystals in HSE06, plus any spin–orbit shift from r²SCAN in VASP, lined up by the atoms' potentials in each slab's middle, and followed to the interface along any field there.", "check_against_measurements": {"summary": "The barriers were compared with published measurements on 249 pairs, whatever face was measured and with a pair's two barriers related by its measured gap, and were 0.45 eV off for electrons and 0.53 for holes (root mean square), with the largest misses on wide gaps. Their differences between two substrates under one metal beat predicting none, though for electrons only narrowly without the gaps of over 5 eV, but those between two metals on one substrate didn't: they were 0.44 eV off against 0.38, though 70% of those measured at 0.2 eV or more had the right sign. The works were compared with those of 62 pairs, mostly from liquid drops on ceramics or glass and then raised by 28% (the median by which the solid metals' calculated surface energies exceed their liquids' measured surface tensions), and were 0.76 J/m² too high on average, most of all on nitrides, SiC and diamond, and their differences were worse than predicting none (1.04 against 0.54 J/m²). The dipole is unchecked. Where two metals' barriers were calculated to differ by 0.65 eV or more, the measured difference was typically a third of that, so a ranking of metals is the calculation's, and may not hold in real contacts. The 25 electron barriers that were calculated at 0.6 eV or less, with 1.5 eV or more for holes, were 0.5 eV too low on average. About a fifth of the library was added after this comparison: most of its magnets, ordered alloys and semimetals, every crystal of over 24 atoms, and those with Pr, Nd or a noble gas. Eleven electron barriers with those metals, seven of them Cr's, were then 0.77 eV off, or 0.43 without Cr on BN, which was 2.2 eV too low. Three more were stopped unfinished.", "properties": {"electron barrier": {"bar": "missed, with an error in a change of substrate of 0.63 eV, against a bar of 0.40 and 1.31 for predicting no change", "least_change_taken_as_resolved": "0.65 eV"}, "hole barrier": {"bar": "missed, with an error in a change of substrate of 0.80 eV, against a bar of 0.40 and 1.71 for predicting no change", "least_change_taken_as_resolved": "0.8 eV"}}, "failed": {"a barrier's change between two metals on one substrate": "an error of 0.44 eV, against a bar of 0.40 and 0.38 for predicting no change", "work of separation": "an error in a change of 1.04 J/m², against a bar of 0.45 and 0.54 for predicting no change"}}, "known_limit": "Against measurements of liquid metals on crystals with a gap, this method's works of separation did worse than predicting no change. They are those of ideal, clean faces, and can be many times the measured ones, above all on diamond, SiC and nitrides.", "warnings": ["r²SCAN often makes a magnetic metal's moments too large, as it may FePd's.", "Nothing tests how far the two crystals would react in time, or whether this interface could be grown. Other faces, endings or oxygen contents can give very different values."], "caution": "Some of these results are doubtful; see the notes after them.", "substrate": {"formula": "BaTiO3", "space_group": "Amm2", "lattice_lengths_A": [3.972, 5.668, 5.683], "face": "(010)", "cells_in_the_ending": 1, "outer_planes_before_relaxing": "O, BaTiO at 1.4 Å, O₂ at 2.8 Å (the cut goes through a plane of O₂, and leaves it partly filled, with O)", "on_the_relaxed_bare_face": "each element's outermost atom lies at a depth of 0.0 Å for O, 1.1 Å for Ba and 1.2 Å for Ti", "hse06_gap_eV": 3.52, "r2scan_rvv10_gap_without_spin_orbit_coupling_eV": 2.44, "spin_orbit_coupling_included": true, "bare_ionisation_energy_eV": 6.99, "bare_electron_affinity_eV": 3.47}, "film": {"formula": "FePd", "space_group": "P4/mmm", "lattice_lengths_A": [2.7, 2.7, 3.721], "face": "(001)", "cells_in_the_ending": 1, "outer_planes_before_relaxing": "Fe, Pd at 1.9 Å", "on_the_relaxed_bare_face": "each element's outermost atom lies at a depth of 0.0 Å for Fe and 1.8 Å for Pd", "note": "The lattice lengths are the unstrained crystal's, and the bare levels the strained film's.", "bare_work_function_eV": 4.45}, "fit": "6 cells of FePd(001) on 2 of BaTiO₃(010), with [110] along [100], in 45.1 Å² and 118 atoms; the film is strained by +4.0% and −0.8% in the plane and −1.8% along its normal", "values": {"electron_barrier_eV": 0.14, "hole_barrier_eV": 3.37, "work_of_separation_J_per_m2": 1.72, "shortest_distance_across_A": 1.98, "interface_dipole_eV": 0.83}, "standard_errors": {"electron_barrier_eV": 0.2, "hole_barrier_eV": 0.2, "interface_dipole_eV": 0.2}, "definitions": {"electron_barrier_eV": "The substrate's conduction edge less the Fermi level.", "hole_barrier_eV": "The Fermi level less the substrate's valence edge.", "work_of_separation_J_per_m2": "The energy to part the interface into two relaxed slabs, with the film still strained.", "shortest_distance_across_A": "The shortest distance between an atom of the substrate and one of the film.", "interface_dipole_eV": "How far joining raises the film's levels against the substrate's, from where a common vacuum level puts them.", "standard_errors": "Rough allowances for tied endings, a field in a slab, charge in r²SCAN's bands or a semimetal's gap on the k-mesh. They aren't statistical, and leave out the method's own error."}, "search": ["the learned potential PET-MAD, with D3's dispersion, relaxed 32 placings of 2 pairs of endings, and has a work of separation of 2.47 J/m² for this one", "BaTiO₃ ends, before relaxing and in one cell of its face, in O, BaTiO at 1.4 Å, O₂ at 2.8 Å (the cut goes through a plane of O₂, and leaves it partly filled, with O)", "FePd ends, before relaxing and in one cell of its face, in Fe, Pd at 1.9 Å", "the potential has no spin, and was given Cr in place of Fe", "in the search, magnetic FePd kept its bulk's structure throughout"], "other_endings": ["in the same DFT with FePd ending in Pd, Fe at 1.9 Å, which ranks 0.63 J/m² behind: electron barrier 0.25 eV, hole barrier 3.26 eV, dipole +0.99 eV and work of separation 1.00 J/m², with a bare work function of 4.72 eV for FePd and Pd–O nearest across (its joined cell's furthest atom, of O, moved 0.17 Å; less sure, for charge in r²SCAN's own bands)"], "bonding": "shortest distance across 1.98 Å (Fe–O, the film's atom first); contacts within 1.17 times their covalent radii and 0.7 Å of both atoms' shortest: Fe–O 8.9 per nm² at 1.98–1.99 Å, Fe–Ba 4.4 per nm² at 3.40 Å", "magnetism": ["bulk FePd is ferromagnetic, with 3.2 µB on Fe and 3.5 µB for each formula unit, which came lowest from 6 collinear starts in VASP's r²SCAN before it was relaxed, by 87 meV for each magnetic atom; longer and non-collinear orders weren't tried, and the real crystal's may differ", "in our DFT code's spheres, which differ from VASP's, its magnetic atoms nearest the interface have 3.0 to 3.2 µB on Fe, against 3.3 µB on Fe at the bare face; inside the slab they have 3.3 µB on Fe", "with spins started as in the bulk, the joined cell has 84.2 µB, and its parts 85.2"], "moments_of_the_structures_atoms_bohr_magnetons": [-0.0, -0.0, -0.0, -0.0, -0.0, -0.0, -0.0, -0.0, 0.0, -0.0, -0.0, -0.0, -0.0, 0.0, 0.0, 0.0, -0.0, -0.02, 0.0, 0.0, 0.0, -0.0, -0.09, 0.01, 0.01, 0.01, -0.0, -0.12, 0.01, 0.0, 0.0, -0.01, -0.04, 0.01, 0.09, -0.0, -0.0, -0.0, -0.0, -0.0, -0.0, -0.0, -0.0, 0.0, -0.0, -0.0, -0.0, -0.0, 0.0, 0.0, 0.0, -0.0, -0.02, 0.0, 0.0, 0.0, -0.0, -0.09, 0.01, 0.01, 0.01, -0.0, -0.12, 0.01, 0.0, 0.0, -0.01, -0.04, 0.01, 0.09, 0.32, 3.34, 0.39, 3.28, 0.37, 3.3, 0.37, 3.19, 0.32, 3.35, 0.39, 3.28, 0.38, 3.27, 0.4, 3.04, 0.32, 3.35, 0.39, 3.28, 0.38, 3.27, 0.4, 3.04, 0.32, 3.35, 0.39, 3.28, 0.38, 3.27, 0.4, 3.04, 0.32, 3.34, 0.39, 3.28, 0.37, 3.3, 0.37, 3.19, 0.32, 3.35, 0.39, 3.28, 0.38, 3.27, 0.4, 3.04], "structure": {"cell_A": [[3.972, 0.0, 0.0], [0.0, 11.367, 0.0], [0.0, 0.0, 48.0]], "symbols": "O Ba Ti O O O Ba Ti O O O Ba Ti O O O Ba Ti O O O Ba Ti O O O Ba Ti O O O Ba Ti O O O Ba Ti O O O Ba Ti O O O Ba Ti O O O Ba Ti O O O Ba Ti O O O Ba Ti O O O Ba Ti O O Pd Fe Pd Fe Pd Fe Pd Fe Pd Fe Pd Fe Pd Fe Pd Fe Pd Fe Pd Fe Pd Fe Pd Fe Pd Fe Pd Fe Pd Fe Pd Fe Pd Fe Pd Fe Pd Fe Pd Fe Pd Fe Pd Fe Pd Fe Pd Fe", "substrate_atoms": 70, "positions_from_the_learned_potential_A": [[1.98, 1.42, 7.29], [0.0, 0.01, 8.35], [2.0, 2.63, 8.53], [3.97, 3.01, 8.44], [1.99, 1.51, 9.95], [1.98, 4.43, 9.83], [0.0, 2.85, 11.33], [1.99, 5.6, 11.28], [3.97, 0.06, 11.28], [1.99, 4.35, 12.69], [1.99, 1.51, 12.74], [0.0, 0.01, 14.13], [1.99, 2.78, 14.13], [0.0, 2.92, 14.13], [1.99, 1.51, 15.53], [1.99, 4.35, 15.57], [0.0, 2.85, 16.97], [1.99, 5.62, 16.97], [0.0, 0.08, 16.97], [1.99, 4.35, 18.36], [1.99, 1.51, 18.41], [0.0, 0.01, 19.8], [1.99, 2.78, 19.8], [0.0, 2.92, 19.8], [2.0, 1.46, 21.22], [1.98, 4.32, 21.3], [3.97, 2.9, 22.62], [1.94, 5.75, 22.59], [0.02, 0.04, 22.63], [1.93, 4.24, 24.23], [2.02, 1.49, 24.03], [0.11, 0.04, 25.24], [1.95, 2.86, 25.67], [3.94, 3.02, 26.27], [2.1, 1.13, 26.66], [1.98, 7.1, 7.29], [0.0, 5.69, 8.35], [2.0, 8.31, 8.53], [3.97, 8.7, 8.44], [1.99, 7.2, 9.95], [1.98, 10.12, 9.83], [0.0, 8.54, 11.33], [1.99, 11.28, 11.28], [3.97, 5.75, 11.28], [1.99, 10.04, 12.69], [1.99, 7.2, 12.74], [0.0, 5.69, 14.13], [1.99, 8.47, 14.13], [0.0, 8.6, 14.13], [1.99, 7.2, 15.53], [1.99, 10.04, 15.57], [0.0, 8.53, 16.97], [1.99, 11.31, 16.97], [0.0, 5.76, 16.97], [1.99, 10.04, 18.36], [1.99, 7.2, 18.41], [0.0, 5.69, 19.8], [1.99, 8.47, 19.8], [0.0, 8.6, 19.8], [1.98, 7.14, 21.22], [2.0, 10.0, 21.3], [0.0, 8.59, 22.62], [2.01, 0.07, 22.59], [3.96, 5.72, 22.63], [2.04, 9.92, 24.24], [1.96, 7.17, 24.03], [3.86, 5.72, 25.24], [2.01, 8.55, 25.67], [0.04, 8.7, 26.27], [1.87, 6.81, 26.66], [0.99, 3.92, 40.71], [2.98, 3.92, 38.89], [0.99, 3.92, 37.06], [2.98, 3.92, 35.23], [0.99, 3.92, 33.4], [2.98, 3.92, 31.58], [0.99, 3.92, 29.75], [2.98, 3.92, 27.92], [0.99, 7.71, 40.71], [2.98, 7.71, 38.89], [0.99, 7.71, 37.06], [2.98, 7.71, 35.23], [0.99, 7.71, 33.4], [2.98, 7.71, 31.58], [0.99, 7.71, 29.75], [2.98, 7.71, 27.92], [2.98, 5.82, 40.71], [0.99, 5.82, 38.89], [2.98, 5.82, 37.06], [0.99, 5.82, 35.23], [2.98, 5.82, 33.4], [0.99, 5.82, 31.58], [2.98, 5.82, 29.75], [0.99, 5.82, 27.92], [0.99, 0.14, 40.71], [2.98, 0.14, 38.89], [0.99, 0.14, 37.06], [2.98, 0.14, 35.23], [0.99, 0.14, 33.4], [2.98, 0.14, 31.58], [0.99, 0.14, 29.75], [2.98, 0.14, 27.92], [2.98, 9.61, 40.71], [0.99, 9.61, 38.89], [2.98, 9.61, 37.06], [0.99, 9.61, 35.23], [2.98, 9.61, 33.4], [0.99, 9.61, 31.58], [2.98, 9.61, 29.75], [0.99, 9.61, 27.92], [2.98, 2.03, 40.71], [0.99, 2.03, 38.89], [2.98, 2.03, 37.06], [0.99, 2.03, 35.23], [2.98, 2.03, 33.4], [0.99, 2.03, 31.58], [2.98, 2.03, 29.75], [0.99, 2.03, 27.92]], "relaxed_positions_A": [[1.98, 1.42, 7.29], [0.0, 0.01, 8.35], [2.0, 2.63, 8.53], [3.97, 3.01, 8.44], [1.99, 1.51, 9.95], [1.98, 4.43, 9.83], [0.0, 2.85, 11.33], [1.99, 5.6, 11.28], [3.97, 0.06, 11.28], [1.99, 4.35, 12.69], [1.99, 1.51, 12.74], [0.0, 0.01, 14.13], [1.99, 2.78, 14.13], [0.0, 2.92, 14.13], [1.99, 1.51, 15.53], [1.99, 4.35, 15.57], [0.0, 2.85, 16.97], [1.99, 5.62, 16.97], [0.0, 0.08, 16.97], [1.99, 4.35, 18.36], [1.99, 1.51, 18.41], [0.0, 0.01, 19.8], [1.99, 2.78, 19.8], [0.0, 2.92, 19.8], [1.99, 1.47, 21.23], [1.98, 4.33, 21.3], [3.99, 2.89, 22.61], [1.97, 5.68, 22.59], [0.01, 0.07, 22.68], [1.97, 4.38, 24.19], [2.0, 1.52, 24.08], [0.05, 0.08, 25.45], [2.08, 2.82, 25.37], [3.95, 2.97, 25.49], [1.95, 1.6, 26.89], [1.98, 7.1, 7.29], [0.0, 5.69, 8.35], [2.0, 8.31, 8.53], [3.97, 8.7, 8.44], [1.99, 7.2, 9.95], [1.98, 10.12, 9.83], [0.0, 8.54, 11.33], [1.99, 11.28, 11.28], [3.97, 5.75, 11.28], [1.99, 10.04, 12.69], [1.99, 7.2, 12.74], [0.0, 5.69, 14.13], [1.99, 8.47, 14.13], [0.0, 8.6, 14.13], [1.99, 7.2, 15.53], [1.99, 10.04, 15.57], [0.0, 8.53, 16.97], [1.99, 11.31, 16.97], [0.0, 5.76, 16.97], [1.99, 10.04, 18.36], [1.99, 7.2, 18.41], [0.0, 5.69, 19.8], [1.99, 8.47, 19.8], [0.0, 8.6, 19.8], [1.98, 7.16, 21.24], [1.99, 10.01, 21.3], [-0.02, 8.57, 22.61], [2.0, 0.0, 22.59], [3.96, 5.75, 22.68], [2.0, 10.06, 24.19], [1.97, 7.2, 24.09], [3.92, 5.76, 25.45], [1.89, 8.51, 25.37], [0.02, 8.65, 25.49], [2.01, 7.29, 26.88], [0.99, 4.45, 41.16], [2.98, 4.45, 39.33], [0.99, 4.45, 37.51], [2.98, 4.45, 35.68], [0.99, 4.45, 33.85], [3.01, 4.45, 32.01], [1.03, 4.45, 30.21], [3.07, 4.44, 28.46], [0.99, 8.24, 41.16], [2.98, 8.24, 39.33], [0.99, 8.24, 37.51], [2.98, 8.24, 35.68], [0.99, 8.24, 33.85], [2.97, 8.23, 32.02], [0.97, 8.23, 30.15], [2.85, 8.45, 28.27], [2.98, 6.35, 41.16], [0.99, 6.35, 39.33], [2.98, 6.35, 37.51], [0.99, 6.35, 35.68], [2.98, 6.35, 33.85], [1.02, 6.36, 32.02], [3.04, 6.37, 30.17], [1.24, 6.21, 28.36], [0.99, 0.66, 41.16], [2.98, 0.66, 39.33], [0.99, 0.66, 37.51], [2.98, 0.66, 35.68], [0.99, 0.66, 33.85], [2.94, 0.68, 32.02], [0.93, 0.69, 30.17], [2.73, 0.52, 28.36], [2.98, 10.13, 41.16], [0.99, 10.13, 39.33], [2.98, 10.13, 37.51], [0.99, 10.13, 35.68], [2.98, 10.13, 33.85], [0.96, 10.14, 32.01], [2.94, 10.14, 30.21], [0.9, 10.13, 28.46], [2.98, 2.56, 41.16], [0.99, 2.56, 39.33], [2.98, 2.56, 37.51], [0.99, 2.56, 35.68], [2.98, 2.56, 33.85], [1.0, 2.55, 32.02], [2.99, 2.55, 30.15], [1.11, 2.77, 28.26]], "largest_force_eV_per_A": 0.069}, "notes_on_the_results": {"warnings": ["BaTiO₃'s bare levels, and so the dipole, are those of its partly filled plane, and may be far from a real surface's. So may the line-up, where the crystals hardly bond.", "The Fermi level has reached r²SCAN's own conduction band, whose carriers hold it back, so the barriers are less sure. The edges are read just behind the relaxed atoms."]}, "run_times": ["structure search with the learned potential PET-MAD and D3 (118 atoms): 158 s on 16 vCPUs (Intel Xeon).", "r²SCAN+rVV10 potentials and edges of a bulk crystal in our DFT code (5 atoms): 17 s on 16 vCPUs (Intel Xeon).", "HSE06 band edges of a bulk crystal in our DFT code (5 atoms): 19 s on 16 vCPUs (Intel Xeon).", "r²SCAN+rVV10 relaxation of a slab in our DFT code, 6 runs (48 to 118 atoms): 48 to 3,358 s each on 16 vCPUs (AMD EPYC, Intel Xeon).", "r²SCAN+rVV10 single point of a slab in our DFT code, 2 runs (118 atoms): 566 to 905 s each on 60 vCPUs (Intel Xeon).", "r²SCAN+rVV10 single point of a slab in our DFT code, 3 runs (48 to 70 atoms): 25 to 173 s each on 16 vCPUs (AMD EPYC)."]}